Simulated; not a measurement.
{"material": "amorphous Si₈₀Al₂₀ oxynitride with 24% N", "family": "silicate, aluminate and oxynitride glasses", "design": {"Al": 20, "Mg": 0, "Sr": 0, "La": 0, "Y": 0, "Sc": 0, "Ta": 0, "Ti": 0, "nitrogen": 24}, "nominal_atomic_percent": {"Si": 29.67, "Al": 7.42, "O": 47.81, "N": 15.1}, "method": "One small cell of this glass, which a learned potential quenched from the melt. r²SCAN in the DFT code relaxed the atoms without spin, in a cell whose volume the potential had set, and HSE06 was run on the result. A gap lies between a cell's highest filled and lowest empty levels at Γ, so tail and defect states count. The formation energy is from the elements' crystals and O₂ and N₂ molecules, with no correction. The quench is many orders of magnitude faster than any real melt's, and the glass has no hydrogen or pores, so a deposited film may be denser or lighter. This composition may crystallise, unmix or lose nitrogen when it is really melted.", "check_against_measurements": "None of these values has been checked against measurements.", "atoms_in_the_cell": {"Al": 6, "N": 12, "O": 39, "Si": 24}, "shows_crystalline_order": false, "formation_energy_ev_per_atom": -2.403, "r2scan_gap_ev": 3.49, "hse06_gap_ev": 4.462, "relaxation": {"converged": true, "steps": 6, "energy_change_ev": -0.144, "largest_force_left_ev_per_angstrom": 0.031}, "structure_from_the_learned_potential": {"cubic_cell_side_angstrom": 10.161, "positions_angstrom": {"Al": [[3.698, 3.61, 1.574], [2.42, 1.546, 9.807], [0.037, 0.698, 9.598], [4.581, 4.944, 4.174], [7.277, 4.568, 5.205], [6.512, 9.357, 7.801]], "N": [[2.614, 8.509, 5.56], [0.734, 4.6, 6.013], [5.252, 7.964, 7.179], [5.011, 6.839, 1.449], [7.76, 7.967, 7.859], [1.54, 0.094, 3.48], [5.827, 1.493, 1.834], [0.421, 7.366, 7.302], [0.783, 2.259, 8.987], [1.614, 4.946, 8.556], [5.484, 4.075, 1.012], [9.919, 9.404, 5.358]], "O": [[6.17, 4.154, 3.632], [6.394, 0.341, 9.114], [9.375, 6.442, 1.675], [6.351, 6.007, 9.125], [7.558, 0.44, 6.601], [1.25, 2.581, 4.454], [8.921, 0.896, 0.635], [3.101, 2.318, 2.576], [2.95, 6.306, 7.105], [4.133, 0.07, 3.851], [2.428, 2.342, 6.733], [4.466, 6.498, 4.939], [8.998, 0.908, 3.381], [3.088, 7.962, 2.943], [8.684, 5.217, 4.512], [4.176, 3.939, 7.791], [5.125, 1.717, 6.634], [6.385, 1.178, 4.377], [1.933, 6.369, 1.288], [0.74, 4.906, 3.143], [4.132, 1.432, 9.75], [7.366, 3.025, 5.969], [4.043, 3.691, 5.19], [7.414, 8.022, 1.012], [6.731, 5.654, 6.477], [9.928, 1.839, 6.412], [9.67, 8.163, 9.905], [6.193, 9.054, 2.99], [1.57, 0.088, 0.011], [0.519, 2.225, 2.051], [2.572, 3.385, 0.246], [5.025, 9.373, 0.768], [9.598, 8.774, 2.477], [3.913, 5.689, 9.683], [3.565, 5.102, 2.71], [8.05, 3.031, 2.083], [0.175, 4.474, 0.55], [0.615, 6.92, 4.71], [9.639, 9.87, 8.02]], "Si": [[3.941, 7.435, 6.158], [3.29, 5.151, 8.337], [5.917, 8.28, 1.572], [6.427, 3.189, 2.132], [1.115, 3.729, 9.642], [6.528, 6.767, 7.627], [9.363, 8.16, 8.3], [5.596, 0.41, 3.202], [1.025, 2.834, 6.013], [9.001, 7.929, 1.234], [2.859, 9.234, 3.945], [10.031, 9.823, 3.633], [0.549, 5.562, 1.677], [5.412, 0.707, 0.215], [0.888, 8.126, 5.771], [6.584, 1.66, 5.881], [0.097, 5.371, 4.559], [1.693, 1.803, 3.128], [1.12, 5.781, 7.211], [3.366, 6.659, 2.054], [3.965, 2.883, 6.552], [5.392, 5.618, 0.237], [9.287, 0.37, 6.503], [9.107, 1.779, 1.975]]}}, "structure_relaxed_by_dft": {"cubic_cell_side_angstrom": 10.161, "positions_angstrom": {"Al": [[3.715, 3.596, 1.54], [2.39, 1.521, 9.821], [0.051, 0.679, 9.655], [4.561, 4.927, 4.173], [7.294, 4.568, 5.199], [6.489, 9.338, 7.839]], "N": [[2.608, 8.501, 5.557], [0.747, 4.609, 5.999], [5.252, 7.941, 7.185], [5.01, 6.85, 1.422], [7.761, 7.968, 7.871], [1.534, 0.09, 3.458], [5.816, 1.499, 1.849], [0.413, 7.355, 7.3], [0.77, 2.235, 9.047], [1.603, 4.925, 8.559], [5.502, 4.073, 0.989], [9.908, 9.404, 5.358]], "O": [[6.171, 4.159, 3.631], [6.371, 0.348, 9.125], [9.377, 6.465, 1.686], [6.39, 6.015, 9.125], [7.568, 0.462, 6.609], [1.25, 2.593, 4.434], [8.91, 0.89, 0.657], [3.108, 2.321, 2.56], [2.935, 6.272, 7.102], [4.123, 0.088, 3.873], [2.428, 2.323, 6.714], [4.448, 6.472, 4.963], [9.025, 0.943, 3.399], [3.116, 7.968, 2.957], [8.7, 5.203, 4.49], [4.173, 3.921, 7.775], [5.124, 1.697, 6.642], [6.39, 1.153, 4.393], [1.936, 6.4, 1.285], [0.765, 4.929, 3.129], [4.107, 1.447, 9.783], [7.366, 3.025, 5.957], [4.063, 3.652, 5.182], [7.399, 8.035, 0.998], [6.751, 5.654, 6.466], [9.941, 1.838, 6.398], [9.665, 8.19, 9.913], [6.175, 9.057, 2.992], [1.575, 0.054, 0.04], [0.534, 2.215, 2.012], [2.567, 3.404, 0.241], [5.01, 9.384, 0.77], [9.571, 8.801, 2.483], [3.944, 5.699, 9.648], [3.563, 5.106, 2.697], [8.054, 3.035, 2.084], [0.162, 4.486, 0.555], [0.604, 6.932, 4.704], [9.651, 9.865, 8.018]], "Si": [[3.932, 7.421, 6.168], [3.27, 5.109, 8.354], [5.906, 8.3, 1.57], [6.432, 3.193, 2.129], [1.098, 3.712, 9.661], [6.547, 6.76, 7.612], [9.363, 8.173, 8.31], [5.586, 0.412, 3.213], [1.041, 2.835, 5.995], [8.991, 7.949, 1.237], [2.857, 9.248, 3.942], [10.019, 9.838, 3.636], [0.556, 5.584, 1.664], [5.387, 0.716, 0.222], [0.877, 8.127, 5.778], [6.581, 1.67, 5.891], [0.107, 5.375, 4.54], [1.692, 1.806, 3.098], [1.153, 5.778, 7.205], [3.373, 6.667, 2.047], [3.962, 2.86, 6.547], [5.416, 5.621, 0.214], [9.288, 0.377, 6.513], [9.115, 1.789, 1.975]]}}, "run_times": ["a learned potential's quench at 7 K/ps in LAMMPS, 4 melts to a run, 4 runs (399 to 402 atoms): 4,137 to 4,660 s each on 4 vCPUs (AMD EPYC).", "a learned potential's quench of 6 small cells in LAMMPS (81 atoms): 230 s on 4 vCPUs (AMD EPYC).", "r²SCAN relaxation, 6 runs (78 to 81 atoms): 17 to 76 s each on 16 vCPUs (AMD EPYC, Intel Xeon).", "r²SCAN single point, 6 runs (78 to 81 atoms): 5 to 13 s each on 16 vCPUs (AMD EPYC, Intel Xeon).", "HSE06 single point, 6 runs (78 to 81 atoms): 11 to 24 s each on 16 vCPUs (AMD EPYC)."]}